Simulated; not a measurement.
{"film": "amorphous InGaZnO₄", "defect": "one added Cl", "series": "Added Cl atoms in amorphous InGaZnO₄, from site to site", "method": "Plane-wave PAW DFT in our DFT code, at the one k-point (¼, ¼, ¼) and at the film's own fixed lattice. r²SCAN found the structures, with the middle of a smooth cutoff at 330 eV in the searches and then at 540 eV. HSE06, DD-PBE0 and HISS are single points at those structures, at 510 eV. DD-PBE0 has 1/ε∞ = 0.276 of exact exchange, by the film's calculated ε∞, and HISS is a double range-separated hybrid. An even number of electrons was relaxed without spin, and then tested for a lower magnetic state in r²SCAN, but not in the hybrids. \"HSE06, relaxed\" is no single point, but has each structure converged again in HSE06. At each charge DFT relaxed starting structures about the site. Where a first round of those gave a form of the wanted sort, with an even number of electrons, a learned potential proposed more. The lowest form of that sort was taken, which needn't be the lowest in the cell. Where hops were searched, it then settled, step by step, into any lower minimum that it reaches with its charge kept, either over less than 0.2 eV or, if that minimum is no hop away, by a way no higher than its lowest hop. The film wasn't annealed about it. Only the ion Cl⁻ was searched, between the film's atoms or in the place of an O that it pushes out. The first starts lay within about 3.5 Å of the chosen O, and were followed wherever they relaxed to. A hop moves the defect by over 1.5 Å, or changes which anions are bonded to each other. It keeps its charge all the way, and in r²SCAN has a barrier back of at least 0.15 eV. Ways on which the charge leaves for a band weren't aimed at, and don't count. A move of under 2.5 Å counts only if the ion both loses a metal and gains one. Changing places with an O was hardly searched. A hop may only cross the void that it's in, and leaving that can take several times as much, so the lowest doesn't show how mobile it is. A hop's barrier is r²SCAN's highest saddle over the start, with no zero-point energy or correction for images. Where it has several, those within 0.1 eV of that one were tested too, and some lower ones, as where its prefactor is large. Its rate adds the waiting time over any of them that lengthens the wait by a quarter or more in some method. An untested one may still be the slowest. A rate is along that one way, and counts no time in any minimum but the start. A hop's end may fall further. A single hop may be undone, so these aren't the activation energies of diffusion. Climbing-image nudged elastic bands (NEBs) ran towards the likeliest neighbouring minima. A saddle was sought at each hump, and any that converged was relaxed down both sides, until saddles, or NEBs with no hump, joined the two ends, or a few rounds had run. The lowest hops found are given, with each sort of end in turn. Rates are from harmonic transition-state theory with quantum modes and no thermal expansion, times Skodje and Truhlar's tunnelling factor for a parabolic barrier. A prefactor is one saddle's rate divided by exp(−barrier/kT), so it includes the zero-point energy, which the barrier leaves out. Every method's rate has r²SCAN's prefactor, in which any other mode within 15 cm⁻¹ of zero counts as 15. The modes are the whole cell's, at the lower cutoff. Structures and charges are r²SCAN's. A way that was still unjoined after a few rounds of NEBs was dropped, unless those put it under every joined hop, in which case more were run. In, Ga and Zn count as bonded to O, F or N within 2.65, 2.35 and 2.5 Å, and to Cl within 0.35 more. Two anions are bonded within 2.1 Å, or 2.3 with Cl. A metal's count of O leaves out an added O₂. Its bond to O is broken or made if it passes that length by 0.15 Å on both sides.", "film's_making": "The film is modelled by 8 cubic, periodic and stoichiometric cells of 168 atoms, with no surface and no hydrogen of their own. A learned potential cooled each from a melt, at 10 K/ps from 1,900 to 700 K, at no pressure. r²SCAN relaxed the cells to zero pressure, though a cube keeps a shear stress of about 1 GPa, and aged them: it put a vacancy (neutral, and +2) or a proton at each O, or a hydride beside each metal atom, relaxed, undid that and relaxed again, and kept any form that was over 0.04 eV lower with no O–O or metal–metal bond. A wider search can still find lower ones. A sputtered or ALD film isn't made so, and its structure may differ.", "known_errors": "At 14 sites of seven such defects in two compositions, r²SCAN's search was repeated with about twice the starts and paths. Two, of F and Cl in an O's place, found lower starts and hadn't ended. Of the others' 14 lowest barriers, eight stayed within 0.05 eV, and six fell, by 3 to 23%, so a lower hop is often missed. Converged again in cells four times as large, in r²SCAN at the lower cutoff, 13 barriers moved by 0.06 eV (root mean square; 4% of their mean), and one of them by about 20%. Another, which moves 26 atoms, didn't converge there. At the same structures, 94 r²SCAN barriers, none of them O₂'s, differed in VASP by 0.05 eV (root mean square; 4% of their mean), and the oxide ion's by 9%. Against the RPA at the same structures, 131 barriers of F, Cl, N₂ and the oxide ion differed by 8% in r²SCAN, 4% in HSE06, 5% in DD-PBE0 and 14% in HISS (root mean squares, over their mean of 1.3 eV). These defects' prefactors weren't tested, and nor was the harmonic approximation.", "lab_check": "We know of no measured barrier or rate that is surely this defect's, so these values are unchecked.", "cell": {"atoms": "In24 Ga24 Zn24 O96", "side_Å": 12.84, "film's_density_g/cm³": 5.84}, "site": "cell 5, site 102, an O that was chosen at random, apart from its cell's others", "charges": [{"charge": "−1", "start": {"it_is": "a chloride ion", "its_anions": [{"atom": "Cl", "its_metals_(and_how_many_O_each_has)": "Zn at 2.42 Å (5 O), In at 2.95 Å (4 O), In at 2.96 Å (5 O)", "Bader_charge_e": -0.71}]}, "search": "21 relaxations at neighbouring places, 23 NEBs and 18 saddles, some of which may be the same", "hops": [{"hop": "Cl moves to another place", "its_move_Å": 3.62, "its_metals": {"kept": "Zn", "lost": "In2", "gained": "In2GaZn"}, "saddles_on_the_way": 3, "film's_change": {"furthest_move": "Cl by 3.62 Å", "move_over_0.5_Å": "1 Cl, 7 O and 1 Zn", "bonds_broken": "4 In–O and 2 Zn–O", "bonds_made": "3 In–O and 2 Ga–O"}, "saddle": {"its_unstable_mode_moves_most": "Zn", "its_anions": [{"atom": "Cl", "its_metals_(and_how_many_O_each_has)": "In at 2.52 Å (4 O), Zn at 2.57 Å (2 O), In at 2.83 Å (5 O), In at 2.86 Å (5 O)", "Bader_charge_e": -0.69}], "moving_O's_metals": "Zn at 1.76 Å (2 O), In at 2.02 Å (5 O), In at 2.09 Å (5 O)", "atoms_within_3.5_Å_of_the_moving_O_xyz": "O 0.00 0.00 0.00; Zn -1.55 0.56 -0.61; In 0.33 -1.86 -0.72; In 1.92 0.84 0.13; O 1.62 -0.06 2.15; Cl -0.19 2.72 -0.33; O 2.52 -1.23 -0.10; O -1.78 -2.05 -0.96; O 2.03 1.02 -2.03; O 0.67 -2.86 1.02; Ga 2.18 -1.85 1.80; Ga 0.39 0.17 3.45", "imaginary_wavenumber_cm⁻¹": 45}, "end": {"it_is": "a chloride ion", "its_anions": [{"atom": "Cl", "its_metals_(and_how_many_O_each_has)": "Zn at 2.32 Å (3 O), Ga at 2.49 Å (4 O), In at 2.57 Å (4 O), Zn at 2.71 Å (4 O), In at 2.78 Å (5 O)", "Bader_charge_e": -0.69}]}, "end_over_the_start_eV": {"r²SCAN": 1.31, "HSE06": 1.35, "DD-PBE0": 1.38, "HISS": 1.5, "HSE06, relaxed": 1.35}, "barrier_eV": {"r²SCAN": 1.63, "HSE06": 1.69, "DD-PBE0": 1.71, "HISS": 1.82, "HSE06, relaxed": 1.69}, "barrier's_range_across_methods": {"eV": 0.18, "percent_of_their_mean": 11}, "zero-point_change_eV": 0.0, "rates": {"100 °C": {"prefactor_THz": 0.98, "log10_of_the_rate_per_second": {"r²SCAN": -10.1, "HSE06": -10.8, "DD-PBE0": -11.1, "HISS": -12.5, "HSE06, relaxed": -10.9}, "range_in_decades": 2.4}, "250 °C": {"prefactor_THz": 0.98, "log10_of_the_rate_per_second": {"r²SCAN": -3.8, "HSE06": -4.3, "DD-PBE0": -4.5, "HISS": -5.5, "HSE06, relaxed": -4.3}, "range_in_decades": 1.7}, "400 °C": {"prefactor_THz": 0.97, "log10_of_the_rate_per_second": {"r²SCAN": -0.3, "HSE06": -0.7, "DD-PBE0": -0.8, "HISS": -1.6, "HSE06, relaxed": -0.7}, "range_in_decades": 1.4}}}, {"hop": "Cl moves to another place", "its_move_Å": 3.25, "its_metals": {"kept": "Zn", "lost": "In2", "gained": "Ga2"}, "saddles_on_the_way": 1, "film's_change": {"furthest_move": "Cl by 3.25 Å", "move_over_0.5_Å": "1 Cl, 5 O and 1 Ga", "bonds_broken": "2 In–O, 2 Ga–O and 3 Zn–O", "bonds_made": "2 In–O, 1 Ga–O and 2 Zn–O"}, "saddle": {"its_unstable_mode_moves_most": "Cl", "its_anions": [{"atom": "Cl", "its_metals_(and_how_many_O_each_has)": "Zn at 2.24 Å (4 O), Ga at 2.29 Å (4 O), In at 2.82 Å (5 O)", "Bader_charge_e": -0.64}], "atoms_within_3.5_Å_of_the_moving_Cl_xyz": "Cl 0.00 0.00 0.00; Zn 1.37 1.74 -0.36; Ga -2.23 -0.38 -0.30; O -1.83 -1.45 1.27; O 2.56 0.23 -0.86; O -0.44 2.60 0.99; In 2.14 -1.79 -0.46; O 0.36 -2.83 -0.58; O -2.30 0.98 -1.84; Ga -1.95 1.82 1.74; Ga -0.84 1.69 -2.76; Zn -1.00 -3.17 0.69; O -3.20 0.90 0.70; O 1.14 2.23 -2.31; O -2.67 -1.69 -1.47", "imaginary_wavenumber_cm⁻¹": 76}, "end": {"it_is": "a chloride ion", "its_anions": [{"atom": "Cl", "its_metals_(and_how_many_O_each_has)": "Ga at 2.26 Å (3 O), Zn at 2.39 Å (4 O), Ga at 2.65 Å (4 O)", "Bader_charge_e": -0.63}]}, "end_over_the_start_eV": {"r²SCAN": -0.09, "HSE06": -0.18, "DD-PBE0": -0.21, "HISS": -0.34, "HSE06, relaxed": -0.18}, "barrier_eV": {"r²SCAN": 1.88, "HSE06": 1.89, "DD-PBE0": 1.9, "HISS": 1.93, "HSE06, relaxed": 1.88}, "barrier's_range_across_methods": {"eV": 0.05, "percent_of_their_mean": 3}, "zero-point_change_eV": 0.01, "rates": {"100 °C": {"prefactor_THz": 2.4, "log10_of_the_rate_per_second": {"r²SCAN": -13.0, "HSE06": -13.1, "DD-PBE0": -13.2, "HISS": -13.7, "HSE06, relaxed": -13.0}, "range_in_decades": 0.7}, "250 °C": {"prefactor_THz": 2.7, "log10_of_the_rate_per_second": {"r²SCAN": -5.7, "HSE06": -5.8, "DD-PBE0": -5.8, "HISS": -6.2, "HSE06, relaxed": -5.7}, "range_in_decades": 0.5}, "400 °C": {"prefactor_THz": 2.8, "log10_of_the_rate_per_second": {"r²SCAN": -1.6, "HSE06": -1.7, "DD-PBE0": -1.7, "HISS": -2.0, "HSE06, relaxed": -1.6}, "range_in_decades": 0.4}}}], "barriers_of_the_other_hops_that_were_found,_in_r²SCAN_at_the_lower_cutoff_eV": [2.0, 2.48, 2.54]}], "note_on_the_runs": "A run of rough relaxations has up to four, with the time of all and the steps of the longest.", "run_times": ["rough r²SCAN relaxations of a search, in our DFT code, 6 runs (169 atoms): 134 to 998 s each on 4 vCPUs (AMD EPYC).", "rough r²SCAN bands, with their saddles and descents, in our DFT code, 23 runs (169 atoms): 221 to 13,740 s each on 4 vCPUs (AMD EPYC, AMD EPYC 9755, Intel Xeon).", "r²SCAN saddle search and single point, in our DFT code, 2 runs (169 atoms): 365 to 378 s each on 8 vCPUs (AMD EPYC, AMD EPYC 9755).", "single points in HSE06, DD-PBE0, HISS, with the search for lower states, in our DFT code, 4 runs (169 atoms): 42 to 75 s each on one H100.", "HSE06 saddle search and single point, in our DFT code, 2 runs (169 atoms): 44 to 51 s each on one H100.", "r²SCAN relaxation and single point, in our DFT code, 2 runs (169 atoms): 221 to 225 s each on 8 vCPUs (AMD EPYC 9755).", "HSE06 relaxation and single point, in our DFT code, 2 runs (169 atoms): 23 to 38 s each on one H100.", "the whole cell's rough r²SCAN force constants, by finite differences, in our DFT code, 3 runs (169 atoms): 197 to 257 s each on one H100."]}